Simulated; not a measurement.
{"material": "Pm-3n V₃Sn(100) on I-42m Ag₂BaGeS₄(001)", "family": "metals on semiconductors and insulators", "design": {"substrate": "Ag2BaGeS4", "film": "V3Sn", "fit": 1}, "method": "One abrupt interface between two stoichiometric slabs in vacuum, at 0 K, with the film strained to the substrate. Indices are on the axes of each space group's standard setting. Each crystal was relaxed beforehand in r²SCAN+rVV10 in VASP. The learned potential PET-MAD ranked its faces and endings, and with D3 chose the arrangement, and but for magnetic metals and some other magnets set the film's thinning and inner displacements and each slab's far face, which DFT holds as they are. r²SCAN+rVV10 in our DFT code (PAW, 480 eV, dipole correction) relaxed up to 6 Å on each side of the interface, and the same atoms of each slab alone, for up to three pairs of endings. The values are those of the pair with the highest work of separation less the cost of its two cuts, which is the potential's less what the bare slabs gain in DFT. Band edges are those of the unstrained bulk crystals in HSE06, plus any spin–orbit shift from r²SCAN in VASP, lined up by the atoms' potentials in each slab's middle, and followed to the interface along any field there.", "check_against_measurements": {"summary": "The barriers were compared with published measurements on 249 pairs, whatever face was measured and with a pair's two barriers related by its measured gap, and were 0.45 eV off for electrons and 0.53 for holes (root mean square), with the largest misses on wide gaps. Their differences between two substrates under one metal beat predicting none, though for electrons only narrowly without the gaps of over 5 eV, but those between two metals on one substrate didn't: they were 0.44 eV off against 0.38, though 70% of those measured at 0.2 eV or more had the right sign. The works were compared with those of 62 pairs, mostly from liquid drops on ceramics or glass and then raised by 28% (the median by which the solid metals' calculated surface energies exceed their liquids' measured surface tensions), and were 0.76 J/m² too high on average, most of all on nitrides, SiC and diamond, and their differences were worse than predicting none (1.04 against 0.54 J/m²). The dipole is unchecked. Where two metals' barriers were calculated to differ by 0.65 eV or more, the measured difference was typically a third of that, so a ranking of metals is the calculation's, and may not hold in real contacts. The 25 electron barriers that were calculated at 0.6 eV or less, with 1.5 eV or more for holes, were 0.5 eV too low on average. About a fifth of the library was added after this comparison: most of its magnets, ordered alloys and semimetals, every crystal of over 24 atoms, and those with Pr, Nd or a noble gas. Eleven electron barriers with those metals, seven of them Cr's, were then 0.77 eV off, or 0.43 without Cr on BN, which was 2.2 eV too low. Three more were stopped unfinished.", "properties": {"electron barrier": {"bar": "missed, with an error in a change of substrate of 0.63 eV, against a bar of 0.40 and 1.31 for predicting no change", "least_change_taken_as_resolved": "0.65 eV"}, "hole barrier": {"bar": "missed, with an error in a change of substrate of 0.80 eV, against a bar of 0.40 and 1.71 for predicting no change", "least_change_taken_as_resolved": "0.8 eV"}}, "failed": {"a barrier's change between two metals on one substrate": "an error of 0.44 eV, against a bar of 0.40 and 0.38 for predicting no change", "work of separation": "an error in a change of 1.04 J/m², against a bar of 0.45 and 0.54 for predicting no change"}}, "known_limit": "Against measurements of liquid metals on crystals with a gap, this method's works of separation did worse than predicting no change. They are those of ideal, clean faces, and can be many times the measured ones, above all on diamond, SiC and nitrides. Our DFT code often warns that a k-mesh, which is shifted off Γ, lacks the crystal's symmetry. For 107 bulk crystals with that warning, the HSE06 gaps were within 0.1 eV of VASP's. Its effect on the slabs is untested.", "warnings": ["Nothing tests how far the two crystals would react in time, or whether this interface could be grown. Other faces, endings or oxygen contents can give very different values."], "caution": "Some of these results are doubtful; see the notes after them.", "substrate": {"formula": "Ag2BaGeS4", "space_group": "I-42m", "lattice_lengths_A": [6.813, 6.813, 8.001], "face": "(001)", "cells_in_the_ending": 1, "outer_planes_before_relaxing": "Ag, S₂ at 0.7 Å, BaGe at 2.0 Å (the cut goes through a plane of Ag₂, and leaves it partly filled, with Ag)", "on_the_relaxed_bare_face": "each element's outermost atom lies at a depth of 0.0 Å for S, 0.1 Å for Ag, 1.2 Å for Ge and 1.4 Å for Ba", "hse06_gap_eV": 1.63, "r2scan_rvv10_gap_without_spin_orbit_coupling_eV": 0.98, "spin_orbit_coupling_included": true, "bare_ionisation_energy_eV": 5.38, "bare_electron_affinity_eV": 3.75}, "film": {"formula": "V3Sn", "space_group": "Pm-3n", "lattice_lengths_A": [4.928, 4.928, 4.928], "face": "(100)", "cells_in_the_ending": 1, "outer_planes_before_relaxing": "V₂Sn, V at 1.2 Å, V₂Sn at 2.5 Å", "on_the_relaxed_bare_face": "each element's outermost atom lies at a depth of 0.0 Å for Sn and 0.4 Å for V", "note": "The lattice lengths are the unstrained crystal's, and the bare levels the strained film's.", "bare_work_function_eV": 4.51}, "fit": "2 cells of V₃Sn(100) on 1 of Ag₂BaGeS₄(001), with [01-1] along [010], in 46.4 Å² and 88 atoms; the film is strained by −2.2% and −2.2% in the plane and +2.2% along its normal", "values": {"electron_barrier_eV": 0.88, "hole_barrier_eV": 0.75, "work_of_separation_J_per_m2": 1.98, "shortest_distance_across_A": 2.29, "interface_dipole_eV": -0.12}, "standard_errors": {}, "definitions": {"electron_barrier_eV": "The substrate's conduction edge less the Fermi level.", "hole_barrier_eV": "The Fermi level less the substrate's valence edge.", "work_of_separation_J_per_m2": "The energy to part the interface into two relaxed slabs, with the film still strained.", "shortest_distance_across_A": "The shortest distance between an atom of the substrate and one of the film.", "interface_dipole_eV": "How far joining raises the film's levels against the substrate's, from where a common vacuum level puts them."}, "search": ["the learned potential PET-MAD, with D3's dispersion, relaxed 32 placings of 2 pairs of endings, and has a work of separation of 2.12 J/m² for this one", "Ag₂BaGeS₄ ends, before relaxing and in one cell of its face, in Ag, S₂ at 0.7 Å, BaGe at 2.0 Å (the cut goes through a plane of Ag₂, and leaves it partly filled, with Ag)", "V₃Sn ends, before relaxing and in one cell of its face, in V₂Sn, V at 1.2 Å, V₂Sn at 2.5 Å"], "other_endings": ["in the same DFT with V₃Sn ending in V, V₂Sn at 1.2 Å, V at 2.5 Å, which ranks 0.69 J/m² behind: electron barrier 0.53 eV, hole barrier 1.10 eV, dipole −0.62 eV and work of separation 1.19 J/m², with a bare work function of 3.66 eV for V₃Sn and V–S nearest across (its joined cell's furthest atom, of Ag, moved 0.32 Å)"], "bonding": "shortest distance across 2.29 Å (V–S, the film's atom first); contacts within 1.17 times their covalent radii and 0.7 Å of both atoms' shortest: V–S 10.8 per nm² at 2.29–2.48 Å, V–Ge 4.3 per nm² at 2.55–2.83 Å, Sn–S 2.2 per nm² at 2.78 Å, Sn–Ag 4.3 per nm² at 2.79–2.81 Å, V–Ag 4.3 per nm² at 2.82–2.91 Å", "structure": {"cell_A": [[6.813, 0.0, 0.0], [0.0, 6.813, 0.0], [0.0, 0.0, 50.4]], "symbols": "Ag S S Ba Ge S S Ag Ag S S Ba Ge S S Ag Ag S S Ba Ge S S Ag Ag S S Ba Ge S S Ag Ag S S Ba Ge S S Ag Ag S S Ba Ge S S Ag V V V Sn V V V Sn V V V Sn V V V Sn V V V Sn V V V Sn V V V Sn V V V Sn V V V Sn V V V Sn", "substrate_atoms": 48, "positions_from_the_learned_potential_A": [[6.8, 3.42, 7.67], [5.54, 5.43, 7.58], [1.26, 1.41, 7.59], [3.41, 3.41, 9.02], [6.81, 0.01, 8.75], [5.5, 1.25, 10.09], [1.31, 5.57, 10.07], [3.4, 0.0, 10.89], [6.81, 3.41, 10.78], [2.09, 2.12, 11.66], [4.72, 4.7, 11.66], [0.0, 0.0, 12.89], [3.41, 3.41, 12.89], [2.11, 4.7, 14.14], [4.7, 2.11, 14.14], [0.0, 3.41, 14.89], [3.41, 0.0, 14.89], [5.52, 5.52, 15.64], [1.29, 1.29, 15.64], [3.41, 3.41, 16.89], [0.0, 0.0, 16.89], [5.52, 1.29, 18.14], [1.29, 5.52, 18.14], [3.41, 0.0, 18.89], [0.0, 3.41, 18.89], [2.11, 2.11, 19.64], [4.7, 4.7, 19.64], [0.0, 0.0, 20.89], [3.41, 3.41, 20.89], [2.11, 4.7, 22.14], [4.7, 2.11, 22.14], [0.0, 3.41, 22.89], [3.41, 0.0, 22.89], [5.52, 5.52, 23.64], [1.29, 1.29, 23.64], [3.41, 3.41, 24.89], [0.0, 0.0, 24.89], [5.51, 1.31, 26.12], [1.34, 5.48, 26.06], [3.42, 0.1, 27.33], [6.77, 3.42, 26.99], [2.14, 2.25, 27.88], [4.6, 4.71, 27.81], [0.1, 6.71, 28.55], [3.28, 3.63, 29.35], [0.48, 4.29, 30.54], [5.06, 1.85, 29.86], [3.23, 6.76, 30.26], [3.32, 0.07, 42.82], [0.89, 5.91, 41.71], [2.35, 4.44, 41.7], [1.62, 1.77, 41.84], [3.32, 0.07, 40.56], [0.8, 0.95, 39.23], [5.85, 6.0, 39.23], [1.62, 5.18, 39.19], [3.32, 0.07, 37.95], [0.8, 6.0, 36.73], [2.45, 4.35, 36.72], [1.62, 1.77, 36.73], [3.31, 0.06, 35.47], [0.79, 0.92, 34.21], [5.87, 6.02, 34.24], [1.63, 5.13, 34.24], [3.28, 0.11, 33.06], [0.71, 6.07, 31.96], [2.47, 4.31, 31.69], [1.58, 1.72, 31.63], [6.73, 3.48, 42.82], [4.3, 2.5, 41.71], [5.76, 1.03, 41.7], [5.02, 5.17, 41.84], [6.73, 3.48, 40.56], [4.21, 4.36, 39.23], [2.44, 2.59, 39.23], [5.03, 1.77, 39.19], [6.73, 3.48, 37.95], [4.21, 2.59, 36.73], [5.85, 0.95, 36.72], [5.03, 5.18, 36.73], [6.73, 3.48, 35.47], [4.19, 4.33, 34.24], [2.45, 2.58, 34.17], [5.04, 1.79, 34.28], [6.71, 3.47, 32.85], [4.14, 2.6, 31.86], [5.84, 0.95, 31.89], [4.96, 5.23, 31.77]], "relaxed_positions_A": [[6.8, 3.42, 7.67], [5.54, 5.43, 7.58], [1.26, 1.41, 7.59], [3.41, 3.41, 9.02], [6.81, 0.01, 8.75], [5.5, 1.25, 10.09], [1.31, 5.57, 10.07], [3.4, 0.0, 10.89], [6.81, 3.41, 10.78], [2.09, 2.12, 11.66], [4.72, 4.7, 11.66], [0.0, 0.0, 12.89], [3.41, 3.41, 12.89], [2.11, 4.7, 14.14], [4.7, 2.11, 14.14], [0.0, 3.41, 14.89], [3.41, 0.0, 14.89], [5.52, 5.52, 15.64], [1.29, 1.29, 15.64], [3.41, 3.41, 16.89], [0.0, 0.0, 16.89], [5.52, 1.29, 18.14], [1.29, 5.52, 18.14], [3.41, 0.0, 18.89], [0.0, 3.41, 18.89], [2.11, 2.11, 19.64], [4.7, 4.7, 19.64], [0.0, 0.0, 20.89], [3.41, 3.41, 20.89], [2.11, 4.7, 22.14], [4.7, 2.11, 22.14], [0.0, 3.41, 22.89], [3.41, 0.0, 22.89], [5.52, 5.52, 23.64], [1.29, 1.29, 23.64], [3.41, 3.41, 24.89], [0.0, 0.0, 24.89], [5.52, 1.32, 26.12], [1.34, 5.48, 26.05], [3.46, 0.11, 27.36], [6.78, 3.41, 26.95], [2.15, 2.24, 27.88], [4.59, 4.7, 27.8], [0.13, 6.68, 28.56], [3.26, 3.64, 29.36], [0.45, 4.28, 30.6], [5.05, 1.81, 29.86], [3.22, 6.78, 30.25], [3.31, 0.09, 42.87], [0.88, 5.93, 41.75], [2.35, 4.47, 41.74], [1.61, 1.79, 41.88], [3.32, 0.1, 40.61], [0.8, 0.98, 39.27], [5.84, 6.02, 39.28], [1.62, 5.2, 39.23], [3.31, 0.09, 38.0], [0.79, 6.03, 36.77], [2.44, 4.38, 36.77], [1.61, 1.8, 36.77], [3.31, 0.09, 35.52], [0.8, 0.94, 34.25], [5.87, 6.01, 34.26], [1.63, 5.15, 34.29], [3.27, 0.12, 33.07], [0.7, 6.08, 31.99], [2.48, 4.36, 31.68], [1.58, 1.74, 31.68], [6.72, 3.5, 42.87], [4.29, 2.52, 41.75], [5.75, 1.06, 41.74], [5.02, 5.2, 41.88], [6.72, 3.5, 40.61], [4.2, 4.38, 39.27], [2.43, 2.62, 39.28], [5.02, 1.8, 39.23], [6.72, 3.5, 38.0], [4.2, 2.62, 36.77], [5.84, 0.97, 36.77], [5.02, 5.2, 36.77], [6.71, 3.51, 35.49], [4.2, 4.36, 34.28], [2.44, 2.6, 34.21], [5.03, 1.79, 34.3], [6.71, 3.47, 32.87], [4.11, 2.62, 31.86], [5.82, 0.99, 31.88], [4.96, 5.25, 31.81]], "largest_force_eV_per_A": 0.018}, "notes_on_the_results": {"warnings": ["Ag₂BaGeS₄'s bare levels, and so the dipole, are those of its partly filled plane, and may be far from a real surface's. So may the line-up, where the crystals hardly bond.", "The joined cell has rearranged, moving an atom of S in Ag₂BaGeS₄ by 1.8 Å, and another search could end elsewhere.", "The crystals have begun to react or mix, and the values include that. These atoms have lost at least half of their shortest bonds to their own crystal, and are bonded to the other: 1 S of Ag₂BaGeS₄ (from Ge to V) and 1 Ag of Ag₂BaGeS₄ (from S to Sn)."]}, "run_times": ["structure search with the learned potential PET-MAD and D3 (88 atoms): 210 s on 16 vCPUs (AMD EPYC).", "r²SCAN+rVV10 potentials and edges of a bulk crystal in our DFT code (8 atoms): 5 s on 16 vCPUs (AMD EPYC).", "HSE06 band edges of a bulk crystal in our DFT code (8 atoms): 12 s on 16 vCPUs (AMD EPYC).", "r²SCAN+rVV10 relaxation of a slab in our DFT code, 5 runs (40 to 88 atoms): 53 to 784 s each on 16 vCPUs (AMD EPYC, Intel Xeon).", "r²SCAN+rVV10 single point of a slab in our DFT code, 5 runs (40 to 88 atoms): 45 to 471 s each on 16 vCPUs (AMD EPYC, Intel Xeon)."]}